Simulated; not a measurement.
{"material": "Fm-3m Al(100) on C2/m Al₂O₃(100)", "family": "metals on semiconductors and insulators", "design": {"substrate": "Al2O3 C2/m", "film": "Al", "fit": 1}, "method": "One abrupt interface between two stoichiometric slabs in vacuum, at 0 K, with the film strained to the substrate. Indices are on the axes of each space group's standard setting. Each crystal was relaxed beforehand in r²SCAN+rVV10 in VASP. The learned potential PET-MAD ranked its faces and endings, and with D3 chose the arrangement, and but for magnetic metals and some other magnets set the film's thinning and inner displacements and each slab's far face, which DFT holds as they are. r²SCAN+rVV10 in our DFT code (PAW, 480 eV, dipole correction) relaxed up to 6 Å on each side of the interface, and the same atoms of each slab alone, for up to three pairs of endings. The values are those of the pair with the highest work of separation less the cost of its two cuts, which is the potential's less what the bare slabs gain in DFT. Band edges are those of the unstrained bulk crystals in HSE06, plus any spin–orbit shift from r²SCAN in VASP, lined up by the atoms' potentials in each slab's middle, and followed to the interface along any field there.", "check_against_measurements": {"summary": "The barriers were compared with published measurements on 249 pairs, whatever face was measured and with a pair's two barriers related by its measured gap, and were 0.45 eV off for electrons and 0.53 for holes (root mean square), with the largest misses on wide gaps. Their differences between two substrates under one metal beat predicting none, though for electrons only narrowly without the gaps of over 5 eV, but those between two metals on one substrate didn't: they were 0.44 eV off against 0.38, though 70% of those measured at 0.2 eV or more had the right sign. The works were compared with those of 62 pairs, mostly from liquid drops on ceramics or glass and then raised by 28% (the median by which the solid metals' calculated surface energies exceed their liquids' measured surface tensions), and were 0.76 J/m² too high on average, most of all on nitrides, SiC and diamond, and their differences were worse than predicting none (1.04 against 0.54 J/m²). The dipole is unchecked. Where two metals' barriers were calculated to differ by 0.65 eV or more, the measured difference was typically a third of that, so a ranking of metals is the calculation's, and may not hold in real contacts. The 25 electron barriers that were calculated at 0.6 eV or less, with 1.5 eV or more for holes, were 0.5 eV too low on average. About a fifth of the library was added after this comparison: most of its magnets, ordered alloys and semimetals, every crystal of over 24 atoms, and those with Pr, Nd or a noble gas. Eleven electron barriers with those metals, seven of them Cr's, were then 0.77 eV off, or 0.43 without Cr on BN, which was 2.2 eV too low. Three more were stopped unfinished.", "properties": {"electron barrier": {"bar": "missed, with an error in a change of substrate of 0.63 eV, against a bar of 0.40 and 1.31 for predicting no change", "least_change_taken_as_resolved": "0.65 eV"}, "hole barrier": {"bar": "missed, with an error in a change of substrate of 0.80 eV, against a bar of 0.40 and 1.71 for predicting no change", "least_change_taken_as_resolved": "0.8 eV"}}, "failed": {"a barrier's change between two metals on one substrate": "an error of 0.44 eV, against a bar of 0.40 and 0.38 for predicting no change", "work of separation": "an error in a change of 1.04 J/m², against a bar of 0.45 and 0.54 for predicting no change"}}, "warnings": ["Nothing tests how far the two crystals would react in time, or whether this interface could be grown. Other faces, endings or oxygen contents can give very different values."], "caution": "Some of these results are doubtful; see the notes after them.", "substrate": {"formula": "Al2O3", "space_group": "C2/m", "lattice_lengths_A": [11.754, 2.903, 5.61], "face": "(100)", "cells_in_the_ending": 1, "outer_planes_before_relaxing": "AlO₂, Al at 0.9 Å, O₂ at 2.0 Å", "on_the_relaxed_bare_face": "each element's outermost atom lies at a depth of 0.0 Å for O and 0.3 Å for Al", "hse06_gap_eV": 6.64, "r2scan_rvv10_gap_without_spin_orbit_coupling_eV": 5.57, "spin_orbit_coupling_included": false, "bare_ionisation_energy_eV": 7.94, "bare_electron_affinity_eV": 1.3}, "film": {"formula": "Al", "space_group": "Fm-3m", "lattice_lengths_A": [3.978, 3.978, 3.978], "face": "(100)", "cells_in_the_ending": 1, "outer_planes_before_relaxing": "Al, Al at 2.0 Å", "note": "The lattice lengths are the unstrained crystal's, and the bare levels the strained film's.", "bare_work_function_eV": 4.34}, "fit": "4 cells of Al(100) on 2 of Al₂O₃(100), with [01-1] along [001], in 32.6 Å² and 104 atoms; the film is strained by +3.2% and −0.3% in the plane and −1.4% along its normal", "values": {"electron_barrier_eV": 2.27, "hole_barrier_eV": 4.37, "work_of_separation_J_per_m2": 0.35, "shortest_distance_across_A": 2.98, "interface_dipole_eV": 0.78}, "standard_errors": {}, "definitions": {"electron_barrier_eV": "The substrate's conduction edge less the Fermi level.", "hole_barrier_eV": "The Fermi level less the substrate's valence edge.", "work_of_separation_J_per_m2": "The energy to part the interface into two relaxed slabs, with the film still strained.", "shortest_distance_across_A": "The shortest distance between an atom of the substrate and one of the film.", "interface_dipole_eV": "How far joining raises the film's levels against the substrate's, from where a common vacuum level puts them."}, "search": ["the learned potential PET-MAD, with D3's dispersion, relaxed 32 placings, and has a work of separation of 0.38 J/m² for this one", "Al₂O₃ ends, before relaxing and in one cell of its face, in AlO₂, Al at 0.9 Å, O₂ at 2.0 Å"], "other_endings": [], "bonding": "shortest distance across 2.98 Å (Al–O, the film's atom first); contacts within 1.17 times their covalent radii and 0.7 Å of both atoms' shortest: none", "structure": {"cell_A": [[0.0, 5.61, 0.0], [-5.806, 0.0, 0.0], [0.0, 0.0, 48.0]], "symbols": "O O Al Al O O Al Al O O O O Al Al O O Al Al O O O O Al Al O O Al Al O O O O Al Al O O Al Al O O O O Al Al O O Al Al O O O O Al Al O O Al Al O O O O Al Al O O Al Al O O O O Al Al O O Al Al O O Al Al Al Al Al Al Al Al Al Al Al Al Al Al Al Al Al Al Al Al Al Al Al Al", "substrate_atoms": 80, "positions_from_the_learned_potential_A": [[-1.45, 1.14, 7.44], [-1.45, 4.31, 7.47], [-2.9, 5.53, 7.7], [-1.45, 2.72, 8.28], [-2.9, 2.7, 9.3], [-2.9, 5.56, 9.52], [-1.45, 5.52, 10.49], [-2.9, 2.8, 11.18], [-1.45, 3.97, 11.27], [-1.45, 1.45, 11.38], [-2.9, 2.64, 13.13], [-0.0, 0.11, 13.25], [-1.45, 1.28, 13.3], [-2.9, 4.16, 14.06], [-1.45, 4.11, 15.04], [-1.45, 1.41, 15.15], [-2.9, 1.36, 16.14], [-1.45, 4.23, 16.9], [-2.9, 5.41, 16.95], [-0.0, 2.88, 17.07], [-1.45, 4.06, 18.83], [-1.45, 1.53, 18.95], [-2.9, 2.71, 19.0], [-1.45, 5.59, 19.76], [-2.9, 5.54, 20.75], [-2.9, 2.83, 20.86], [-1.45, 2.78, 21.84], [-2.9, 0.05, 22.61], [-1.45, 1.23, 22.65], [-1.45, 4.31, 22.78], [-2.9, 5.48, 24.55], [-5.8, 2.96, 24.68], [-1.45, 4.13, 24.68], [-2.9, 1.4, 25.46], [-1.45, 1.37, 26.46], [-1.45, 4.24, 26.58], [-5.8, 4.21, 27.54], [-1.45, 1.4, 28.33], [-5.8, 2.66, 28.4], [-5.8, 0.13, 28.45], [-4.35, 1.14, 7.44], [-4.35, 4.31, 7.47], [-5.81, 5.53, 7.7], [-4.35, 2.72, 8.28], [-5.81, 2.7, 9.3], [-5.8, 5.56, 9.52], [-4.35, 5.52, 10.49], [-5.8, 2.8, 11.18], [-4.35, 3.97, 11.27], [-4.35, 1.45, 11.38], [-5.81, 2.64, 13.13], [-2.9, 0.11, 13.25], [-4.35, 1.28, 13.3], [0.0, 4.16, 14.06], [-4.35, 4.11, 15.04], [-4.35, 1.41, 15.15], [0.0, 1.36, 16.14], [-4.35, 4.23, 16.9], [0.0, 5.41, 16.95], [-2.9, 2.88, 17.07], [-4.35, 4.06, 18.83], [-4.35, 1.53, 18.95], [0.0, 2.71, 19.0], [-4.35, 5.59, 19.76], [0.0, 5.54, 20.75], [0.0, 2.83, 20.86], [-4.35, 2.78, 21.84], [0.0, 0.05, 22.61], [-4.35, 1.23, 22.65], [-4.35, 4.31, 22.78], [-5.8, 5.48, 24.55], [-2.9, 2.96, 24.68], [-4.35, 4.13, 24.67], [-5.8, 1.4, 25.46], [-4.35, 1.37, 26.46], [-4.35, 4.24, 26.58], [-2.9, 4.21, 27.53], [-4.35, 1.4, 28.33], [-2.9, 2.66, 28.4], [-2.9, 0.13, 28.45], [-1.43, 4.19, 40.56], [-2.88, 2.79, 38.55], [-1.43, 4.19, 36.56], [-2.88, 2.8, 34.57], [-1.44, 4.2, 32.58], [-2.89, 2.77, 30.63], [-1.43, 1.39, 40.56], [-2.88, 5.59, 38.55], [-1.43, 1.39, 36.56], [-2.88, 5.59, 34.57], [-1.43, 1.39, 32.61], [-2.89, 0.0, 30.61], [-4.34, 4.19, 40.56], [-5.79, 2.79, 38.55], [-4.34, 4.19, 36.56], [-5.79, 2.8, 34.57], [-4.34, 4.2, 32.58], [-5.8, 2.77, 30.63], [-4.34, 1.39, 40.56], [-5.79, 5.59, 38.55], [-4.34, 1.39, 36.56], [-5.79, 5.59, 34.57], [-4.34, 1.39, 32.61], [-5.8, 0.0, 30.61]], "relaxed_positions_A": [[-1.45, 1.14, 7.44], [-1.45, 4.31, 7.47], [-2.9, 5.53, 7.7], [-1.45, 2.72, 8.28], [-2.9, 2.7, 9.3], [-2.9, 5.56, 9.52], [-1.45, 5.52, 10.49], [-2.9, 2.8, 11.18], [-1.45, 3.97, 11.27], [-1.45, 1.45, 11.38], [-2.9, 2.64, 13.13], [0.0, 0.11, 13.25], [-1.45, 1.28, 13.3], [-2.9, 4.16, 14.06], [-1.45, 4.11, 15.04], [-1.45, 1.41, 15.15], [-2.9, 1.36, 16.14], [-1.45, 4.23, 16.9], [-2.9, 5.41, 16.95], [0.0, 2.88, 17.07], [-1.45, 4.06, 18.83], [-1.45, 1.53, 18.95], [-2.9, 2.71, 19.0], [-1.45, 5.59, 19.76], [-2.9, 5.54, 20.75], [-2.9, 2.83, 20.86], [-1.45, 2.78, 21.84], [-2.9, 0.05, 22.61], [-1.45, 1.23, 22.65], [-1.45, 4.31, 22.78], [-2.9, 5.49, 24.53], [-5.81, 2.97, 24.64], [-1.45, 4.14, 24.71], [-2.9, 1.42, 25.42], [-1.45, 1.38, 26.39], [-1.45, 4.24, 26.58], [-5.81, 4.22, 27.59], [-1.45, 1.41, 28.21], [-5.81, 2.63, 28.4], [-5.81, 0.18, 28.43], [-4.35, 1.14, 7.44], [-4.35, 4.31, 7.47], [-5.81, 5.53, 7.7], [-4.35, 2.72, 8.28], [-5.81, 2.7, 9.3], [-5.8, 5.56, 9.52], [-4.35, 5.52, 10.49], [-5.8, 2.8, 11.18], [-4.35, 3.97, 11.27], [-4.35, 1.45, 11.38], [-5.81, 2.64, 13.13], [-2.9, 0.11, 13.25], [-4.35, 1.28, 13.3], [0.0, 4.16, 14.06], [-4.35, 4.11, 15.04], [-4.35, 1.41, 15.15], [0.0, 1.36, 16.14], [-4.35, 4.23, 16.9], [0.0, 5.41, 16.95], [-2.9, 2.88, 17.07], [-4.35, 4.06, 18.83], [-4.35, 1.53, 18.95], [0.0, 2.71, 19.0], [-4.35, 5.59, 19.76], [0.0, 5.54, 20.75], [0.0, 2.83, 20.86], [-4.35, 2.78, 21.84], [0.0, 0.05, 22.61], [-4.35, 1.23, 22.65], [-4.35, 4.31, 22.78], [-5.81, 5.49, 24.53], [-2.9, 2.97, 24.64], [-4.36, 4.14, 24.71], [-5.81, 1.42, 25.42], [-4.36, 1.38, 26.39], [-4.36, 4.24, 26.58], [-2.9, 4.22, 27.59], [-4.35, 1.41, 28.21], [-2.9, 2.63, 28.4], [-2.9, 0.18, 28.43], [-1.44, 4.2, 41.51], [-2.89, 2.8, 39.5], [-1.44, 4.2, 37.51], [-2.89, 2.8, 35.49], [-1.44, 4.2, 33.41], [-2.89, 2.8, 31.41], [-1.44, 1.4, 41.51], [-2.89, 5.6, 39.5], [-1.44, 1.4, 37.51], [-2.89, 5.61, 35.49], [-1.44, 1.4, 33.41], [-2.89, -0.0, 31.41], [-4.34, 4.2, 41.51], [-5.79, 2.8, 39.5], [-4.34, 4.2, 37.51], [-5.79, 2.8, 35.49], [-4.34, 4.2, 33.41], [-5.79, 2.8, 31.41], [-4.34, 1.4, 41.51], [-5.79, 5.6, 39.5], [-4.34, 1.4, 37.51], [-5.79, 5.61, 35.49], [-4.34, 1.4, 33.41], [-5.79, -0.0, 31.41]], "largest_force_eV_per_A": 0.028}, "notes_on_the_results": {"known_limit": "Against measurements of liquid metals on crystals with a gap, this method's works of separation did worse than predicting no change. They are those of ideal, clean faces, and can be many times the measured ones, above all on diamond, SiC and nitrides. Our DFT code often warns that a k-mesh, which is shifted off Γ, lacks the crystal's symmetry. For 107 bulk crystals with that warning, the HSE06 gaps were within 0.1 eV of VASP's. Its effect on the slabs is untested. "}, "run_times": ["structure search with the learned potential PET-MAD and D3 (104 atoms): 162 s on 16 vCPUs (Intel Xeon).", "r²SCAN+rVV10 potentials and edges of a bulk crystal in our DFT code (10 atoms): 5 s on 16 vCPUs (Intel Xeon).", "HSE06 band edges of a bulk crystal in our DFT code (10 atoms): 27 s on 16 vCPUs (Intel Xeon).", "r²SCAN+rVV10 relaxation of a slab in our DFT code, 3 runs (24 to 104 atoms): 19 to 422 s each on 16 vCPUs (AMD EPYC).", "r²SCAN+rVV10 single point of a slab in our DFT code, 3 runs (24 to 104 atoms): 8 to 100 s each on 16 vCPUs (AMD EPYC)."]}